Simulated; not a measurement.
{"reaction": "Si(CH3)3(NHSi(CH3)3) + SiH(OSiH3)3 → Si(CH3)3(Si(OSiH3)3) + Si(CH3)3(NH2)", "site": "SiH(OSiH3)3 stands for a hydride. The surface is silica.", "what": "Exchange. It breaks Si–N and H–Si, and makes Si–Si and H–N.", "about": "In area-selective deposition, unwanted growth often starts at a few sites or flaws of the surface that should stay bare. This is one first reaction at such a site, of a precursor, a fragment of one, an inhibitor, a co-reactant or a by-product. The second reactant is a small molecule that stands for one site of a surface, and its other groups only cap the bonds that would go on into the solid. It's free in the gas, so it lacks the solid's stiffness, crowding and neighbouring sites, and a cap that bends round and binds can set a value or a trend. Each molecule is taken as a monomer, though some dimerise, as many of Al's do. The entropies and rates are those of two free molecules, so they don't give a chance of sticking to a surface. The reaction was listed by rule, so the same pair may react faster in another way, and its molecules may never have been made. A complex may be held by a cap, and needn't be the lowest. Formulas show which atoms were joined at the start, and no multiple bonds.", "method": {"program": "PySCF 2.15.1, in Gaussian basis sets with density fitting. Elements beyond Kr have scalar-relativistic core potentials, and lighter ones no relativity.", "search": "The learned potential OrbMol-v2 searched each molecule's shapes, conformers and spins. It sought the path from random guesses with the bonds half made, and by drawing the free molecules together, and followed each saddle down on both sides. Isomers of one complex are taken to interconvert freely.", "structures": "The lowest few forms of each molecule and the lowest path's saddles were relaxed in ωB97X-D3(BJ), in def2-TZVP with def2-SVP on C and H. So were that path's intermediates, and the reactants' complex and the deepest one where the potential binds them by over 34 kJ/mol, in one whole spin. That functional also gave the harmonic vibrations (by finite differences), the dipoles, the Mayer bond orders and the Hirshfeld charges, whose free atoms are spherical, spin-restricted Hartree–Fock ones.", "energies": "Single points on those structures in def2-TZVPD, with no counterpoise correction. ωB97M-V is the main method, and each molecule has the spin that is lowest in it. Open shells are unrestricted, and so is a singlet saddle, pair's complex or molecule with a partly filled d shell, where ωB97X-D3(BJ) finds that lower. Those states were tested for stability only in that functional, from which the others start. The d⁰ molecules of Cr, Ru and Os were tested too, unless a doubt says otherwise, but are taken as open shells only where all four functionals prefer that by 8 kJ/mol or more, since exact exchange favours it. Other singlet molecules are restricted and untested. r²SCAN has no exact exchange, and usually puts barriers too low. Spin–orbit coupling is left out, but for the levels of free O, OH and halogen atoms, which are from separate first-order PBE0 runs in our DFT code.", "thermal_terms": "Ideal gases at 1 bar, of rigid rotors with unscaled harmonic vibrations, each in one conformer. The entropy of modes under about 100 cm⁻¹ is damped by Grimme's formula. All the methods share these terms.", "rates": "Transition-state theory from the free reactants over each saddle, with Eckart's tunnelling. That is in series with their meeting, as hard spheres 5 Å across, and with the products' parting, by detailed balance with such a meeting (or for a single product, with its falling apart at kT/h). They're forward rates, in the limit of high pressure, with any complex in a steady state. An error of 10 kJ/mol changes one eightfold at 300 °C. The shared entropies' error can be tenfold too, and isn't in the spread."}, "known_errors": ["Against measurements on small molecules, ωB97M-V missed three of our five marks. Its reaction enthalpies are off by 7 kJ/mol on average (8%) in 27 cases with no transition metal, which passed, and by 20 (24%) in 14 with one, which missed. Its 16 rates of abstraction are off threefold on average, which passed. Its 12 other rates are off twentyfold, and their changes between like cases by 106%, which missed. The worst are its only two of transition metals: Ti(NMe2)4 with NH3 is ten million times too slow, for no known reason, and Fe(CO)4 with H2, which changes spin, 20,000 times too fast. Its 20 activation energies are off by 7 kJ/mol (42%), which missed. In that order CCSD(T), which lacks that Ti case, is off by 6%, 16%, elevenfold, eightfold and 21%. Four more cases have no calculated rate. Nearly all the rates are of silanes and germanes, and none is of Mo, W, Ru, Rh or Ir, nor of an exchange between centres, a silylation, an addition to an oxo or a transfer of O.", "In 47 random cases with a rate, most of them small, a separate search from other random starts gave one over ten times higher in 1 (2%), by 300,000 times, and over ten times lower in 2.", "DFT refines only the potential's lowest saddle for a stage, unless that fails. ", "No site's model was checked against a measurement on a surface. So a small difference between two sites may be chance."], "molecules": {"Si(CH3)3(NHSi(CH3)3)": {"spin": "singlet", "reacting_bonds": ["Si–N 1.73 Å, order 1.08"], "charges_e": ["Si +0.42"], "dipole_D": 0.46, "symmetry_number": 2}, "SiH(OSiH3)3": {"spin": "singlet", "reacting_bonds": ["H–Si 1.47 Å, order 0.97"], "dipole_D": 0.9, "symmetry_number": 3}, "Si(CH3)3(Si(OSiH3)3)": {"spin": "singlet", "reacting_bonds": ["Si–Si 2.32 Å, order 0.89"], "charges_e": ["Si +0.30"], "dipole_D": 0.79, "symmetry_number": 3}, "Si(CH3)3(NH2)": {"spin": "singlet", "reacting_bonds": ["H–N 1.01 Å, order 0.95"], "dipole_D": 0.75, "symmetry_number": 1}}, "reaction_enthalpy_at_298_K_kJ_mol": {"ωB97M-V": 89.0, "PW6B95-D3(BJ)": 81.1, "PBE0-D3(BJ)": 70.8, "r²SCAN-D4": 80.5, "range": "18.2 kJ/mol, 23% of their mean size", "signs": "agree"}, "of_which_zero_point_kJ_mol": 2.0, "reaction_entropy_at_298_K_J_mol_K": 18.1, "ωB97M-V_reaction_free_energy_at_1_bar_kJ_mol": {"100 °C": 82.4, "200 °C": 80.7, "300 °C": 78.9, "400 °C": 77.2}, "paths": [{"whole_spin": "singlet", "tries": 248, "path": "The lowest found. A lower one may exist.", "stages": [{"saddle_between": "the reactants' complex and the products' complex, by descents in DFT", "imaginary_mode_cm-1": "160i", "enthalpy_over_the_free_reactants_at_298_K_kJ_mol": {"ωB97M-V": 215.5, "PW6B95-D3(BJ)": 209.7, "PBE0-D3(BJ)": 200.8, "r²SCAN-D4": 215.4, "range": "14.7 kJ/mol, 7% of their mean size", "signs": "agree"}, "of_which_zero_point_kJ_mol": 11.0, "entropy_at_298_K_J_mol_K": -203.6, "parting": ["Si–N 1.89 Å, order 0.75", "H–Si 2.43 Å, order 0.14"], "forming": ["Si–Si 3.07 Å, order 0.32", "H–N 1.04 Å, order 0.81"], "charge_on_the_first_reactants_atoms_e": 0.4, "structure_Å": "C 0.00 0.00 0.00; H -0.77 -0.61 0.49; H -0.49 0.89 -0.42; H 0.68 0.35 0.79; Si 0.98 -0.95 -1.31; C 2.26 0.27 -1.91; H 2.08 0.67 -2.92; H 3.23 -0.25 -1.96; H 2.34 1.12 -1.21; C 1.65 -2.48 -0.48; H 0.94 -3.32 -0.57; H 2.60 -2.79 -0.93; H 1.80 -2.29 0.60; N -0.54 -1.46 -2.30; H -1.22 -1.84 -1.64; Si -1.41 -0.37 -3.49; C -0.43 1.15 -3.84; H -0.19 1.73 -2.94; H -1.03 1.80 -4.50; H 0.50 0.90 -4.37; C -1.65 -1.40 -5.02; H -0.68 -1.64 -5.48; H -2.18 -2.34 -4.81; H -2.25 -0.84 -5.76; C -3.02 0.03 -2.64; H -3.63 0.69 -3.27; H -2.84 0.54 -1.68; H -3.61 -0.88 -2.44; Si 0.69 -4.62 -5.06; H -0.32 -4.43 -3.97; H 1.25 -5.99 -4.94; H -0.03 -4.51 -6.36; O 1.87 -3.50 -4.95; Si 2.09 -2.16 -3.91; H -0.09 -2.22 -2.84; O 3.71 -2.39 -3.49; Si 4.81 -3.50 -3.97; H 6.07 -3.25 -3.23; H 4.36 -4.89 -3.65; H 5.09 -3.43 -5.42; O 2.15 -0.92 -5.06; Si 2.35 -0.98 -6.68; H 2.44 0.42 -7.18; H 1.18 -1.63 -7.34; H 3.59 -1.71 -7.08"}]}], "rates": {"°C": [100, 200, 300, 400], "log10_rate_constant_cm3_per_molecule_and_s": {"ωB97M-V": [-47.3, -40.9, -36.6, -33.7], "PW6B95-D3(BJ)": [-46.5, -40.2, -36.1, -33.2], "PBE0-D3(BJ)": [-45.3, -39.2, -35.3, -32.5], "r²SCAN-D4": [-47.3, -40.9, -36.6, -33.7], "range": [2.0, 1.7, 1.3, 1.2]}, "ωB97M-V_log10_chance_per_collision": [-37.7, -31.3, -27.1, -24.2], "ωB97M-V_limited_at_300_°C_by": "a saddle", "ωB97M-V_tunnelling_factor_at_the_highest_saddle": [1.0, 1.0, 1.0, 1.0]}, "run_times": ["search over shapes, conformers and spins, with the learned potential OrbMol-v2, 2 runs (28 to 29 atoms): 100 to 183 s each on 16 vCPUs (AMD EPYC).", "ωB97X-D3(BJ) relaxations and vibrations, and single points in four functionals, in PySCF, 3 runs (16 to 28 atoms): 289 to 2,268 s each on 8 vCPUs (AMD EPYC, Intel Xeon).", "search over shapes, conformers and spins, with the learned potential OrbMol-v2, 2 runs (16 to 17 atoms): 22 to 73 s each on 4 vCPUs (AMD EPYC, Intel Xeon).", "ωB97X-D3(BJ) relaxations and vibrations, and single points in four functionals, in PySCF (29 atoms): 3,446 s on 16 vCPUs (AMD EPYC).", "search for a reaction's path, with the learned potential OrbMol-v2 (45 atoms): 4,676 s on 16 vCPUs (AMD EPYC).", "ωB97X-D3(BJ) saddle search and vibrations, and single points in four functionals, in PySCF (45 atoms): 24,181 s on 32 vCPUs (Intel Xeon).", "search for a reaction's path, with the learned potential OrbMol-v2 (45 atoms): 1,914 s on 32 vCPUs (Intel Xeon)."]}